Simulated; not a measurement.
{"material": "P-3m1 SbTe(0001) on R-3 Zn₂SiO₄(21-31)", "family": "junctions of semiconductors and insulators", "design": {"substrate": "Zn2SiO4", "film": "SbTe", "fit": 1}, "method": "Our DFT code. r²SCAN+rVV10 with PAW at 480 eV and a dipole correction, on two stoichiometric slabs that meet at one interface, in vacuum. A metal's slab is about 12 Å thick, and another's about 18 to 22 Å, or less in the densest crystals. The learned potential PET-MAD, with D3, thins the strained film, relaxes each slab's far face, and searches the placings of a few stored endings. It moves a magnetic metal, and some other magnets, only as a whole, and those thin as a usual metal does. For up to three pairs of endings, DFT then relaxes up to 6 Å on each side of the interface, with the rest of the film rigid, and the same atoms of each slab alone. The values are those of the pair with the highest work of separation less the cost of its two cuts, which is the potential's less what the bare slabs gain in DFT. Band edges are the unstrained bulk crystals' in HSE06, plus spin–orbit shifts from r²SCAN in VASP where an element is as heavy as Cu (in a magnet, only with Se, Br, Te or I). They are lined up by the atoms' potentials in each slab's middle, and followed to the interface along any field there. Where a metal's carriers enter r²SCAN's own bands, they are read just behind the relaxed atoms. The crystals were relaxed once beforehand in VASP's r²SCAN+rVV10, and PET-MAD ranked their faces.", "check_against_measurements": {"summary": "The valence offsets were compared with published measurements on 103 pairs, whatever face was measured, and the conduction offsets on 40, many of them derived from measured gaps. They were 0.91 and 0.93 eV off (root mean square). Half of the valence offsets were within 0.38 eV, but 19 missed by over 1 eV, and the worst by 3.9 eV. Sorted afterwards, those with a face that is said to be made neutral by a partly filled plane, or with a warning of a field, did no better than predicting no change, and those with a gap of over 6 eV were about 1.2 eV off. The work and the dipole are unchecked. About a fifth of the library was added after this comparison: most of its magnets, ordered alloys and semimetals, every crystal of over 24 atoms, and those with Pr, Nd or a noble gas.", "properties": {"valence offset": {"bar": "missed, with a mean error in a change of 0.92 eV, against a bar of 0.35 and 1.76 for predicting no change", "least_change_taken_as_resolved": "0.95 eV"}, "conduction offset": {"bar": "missed, with a mean error in a change of 0.70 eV, against a bar of 0.35 and 1.42 for predicting no change", "least_change_taken_as_resolved": "0.95 eV"}}}, "no_result": "The band edges of bulk SbTe couldn't be calculated, so no DFT was run on the interface. The electrons did not reach self-consistency.", "run_times": ["r²SCAN+rVV10 potentials and edges of a bulk crystal in our DFT code, 2 runs (12 to 42 atoms): 6 to 16 s each on 16 vCPUs (AMD EPYC, Intel Xeon).", "HSE06 band edges of a bulk crystal in our DFT code (42 atoms): 19 s on 60 vCPUs (AMD EPYC).", "HSE06 band edges of a bulk crystal in our DFT code (12 atoms): 38 s on 16 vCPUs (AMD EPYC).", "structure search with the learned potential PET-MAD and D3 (306 atoms): 828 s on 16 vCPUs (AMD EPYC)."]}